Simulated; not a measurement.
{"material": "P4₂/mnm RuO₂(110) on Pnnm RuSb₂(010)", "family": "metals on semiconductors and insulators", "design": {"substrate": "RuSb2", "film": "RuO2", "fit": 1}, "method": "One abrupt interface between two stoichiometric slabs in vacuum, at 0 K, with the film strained to the substrate. Indices are on the axes of each space group's standard setting. Each crystal was relaxed beforehand in r²SCAN+rVV10 in VASP. The learned potential PET-MAD ranked its faces and endings, and with D3 chose the arrangement, and but for magnetic metals and some other magnets set the film's thinning and inner displacements and each slab's far face, which DFT holds as they are. r²SCAN+rVV10 in our DFT code (PAW, 480 eV, dipole correction) relaxed up to 6 Å on each side of the interface, and the same atoms of each slab alone, for up to three pairs of endings. The values are those of the pair with the highest work of separation less the cost of its two cuts, which is the potential's less what the bare slabs gain in DFT. Band edges are those of the unstrained bulk crystals in HSE06, plus any spin–orbit shift from r²SCAN in VASP, lined up by the atoms' potentials in each slab's middle, and followed to the interface along any field there.", "check_against_measurements": {"summary": "The barriers were compared with published measurements on 249 pairs, whatever face was measured and with a pair's two barriers related by its measured gap, and were 0.45 eV off for electrons and 0.53 for holes (root mean square), with the largest misses on wide gaps. Their differences between two substrates under one metal beat predicting none, though for electrons only narrowly without the gaps of over 5 eV, but those between two metals on one substrate didn't: they were 0.44 eV off against 0.38, though 70% of those measured at 0.2 eV or more had the right sign. The works were compared with those of 62 pairs, mostly from liquid drops on ceramics or glass and then raised by 28% (the median by which the solid metals' calculated surface energies exceed their liquids' measured surface tensions), and were 0.76 J/m² too high on average, most of all on nitrides, SiC and diamond, and their differences were worse than predicting none (1.04 against 0.54 J/m²). The dipole is unchecked. Where two metals' barriers were calculated to differ by 0.65 eV or more, the measured difference was typically a third of that, so a ranking of metals is the calculation's, and may not hold in real contacts. The 25 electron barriers that were calculated at 0.6 eV or less, with 1.5 eV or more for holes, were 0.5 eV too low on average. About a fifth of the library was added after this comparison: most of its magnets, ordered alloys and semimetals, every crystal of over 24 atoms, and those with Pr, Nd or a noble gas. Eleven electron barriers with those metals, seven of them Cr's, were then 0.77 eV off, or 0.43 without Cr on BN, which was 2.2 eV too low. Three more were stopped unfinished.", "properties": {"electron barrier": {"bar": "missed, with an error in a change of substrate of 0.63 eV, against a bar of 0.40 and 1.31 for predicting no change", "least_change_taken_as_resolved": "0.65 eV"}, "hole barrier": {"bar": "missed, with an error in a change of substrate of 0.80 eV, against a bar of 0.40 and 1.71 for predicting no change", "least_change_taken_as_resolved": "0.8 eV"}}, "failed": {"a barrier's change between two metals on one substrate": "an error of 0.44 eV, against a bar of 0.40 and 0.38 for predicting no change", "work of separation": "an error in a change of 1.04 J/m², against a bar of 0.45 and 0.54 for predicting no change"}}, "known_limit": "Against measurements of liquid metals on crystals with a gap, this method's works of separation did worse than predicting no change. They are those of ideal, clean faces, and can be many times the measured ones, above all on diamond, SiC and nitrides.", "warnings": ["Nothing tests how far the two crystals would react in time, or whether this interface could be grown. Other faces, endings or oxygen contents can give very different values."], "caution": "Some of these results are doubtful; see the notes after them.", "substrate": {"formula": "RuSb2", "space_group": "Pnnm", "lattice_lengths_A": [5.96, 6.696, 3.201], "face": "(010)", "cells_in_the_ending": 1, "outer_planes_before_relaxing": "Sb, Ru at 0.9 Å, Sb at 1.9 Å", "on_the_relaxed_bare_face": "each element's outermost atom lies at a depth of 0.0 Å for Sb and 1.2 Å for Ru", "hse06_gap_eV": 0.52, "r2scan_rvv10_gap_without_spin_orbit_coupling_eV": 0.17, "spin_orbit_coupling_included": true, "bare_ionisation_energy_eV": 5.32, "bare_electron_affinity_eV": 4.8}, "film": {"formula": "RuO2", "space_group": "P4_2/mnm", "lattice_lengths_A": [4.469, 4.469, 3.11], "face": "(110)", "cells_in_the_ending": 1, "outer_planes_before_relaxing": "O, Ru₂O₂ at 1.2 Å, O at 2.5 Å", "on_the_relaxed_bare_face": "each element's outermost atom lies at a depth of 0.0 Å for O and 1.3 Å for Ru", "note": "The lattice lengths are the unstrained crystal's, and the bare levels the strained film's.", "bare_work_function_eV": 5.75}, "fit": "2 cells of RuO₂(110) on 2 of RuSb₂(010), with [001] along [100], in 38.2 Å² and 90 atoms; the film is strained by +1.3% and −4.2% in the plane and +1.8% along its normal", "values": {"electron_barrier_eV": -0.12, "hole_barrier_eV": 0.64, "work_of_separation_J_per_m2": 1.38, "shortest_distance_across_A": 2.01, "interface_dipole_eV": 1.07}, "standard_errors": {"electron_barrier_eV": 0.2, "hole_barrier_eV": 0.2, "interface_dipole_eV": 0.2}, "definitions": {"electron_barrier_eV": "The substrate's conduction edge less the Fermi level.", "hole_barrier_eV": "The Fermi level less the substrate's valence edge.", "work_of_separation_J_per_m2": "The energy to part the interface into two relaxed slabs, with the film still strained.", "shortest_distance_across_A": "The shortest distance between an atom of the substrate and one of the film.", "interface_dipole_eV": "How far joining raises the film's levels against the substrate's, from where a common vacuum level puts them.", "standard_errors": "Rough allowances for tied endings, a field in a slab, charge in r²SCAN's bands or a semimetal's gap on the k-mesh. They aren't statistical, and leave out the method's own error."}, "search": ["the learned potential PET-MAD, with D3's dispersion, relaxed 32 placings, and has a work of separation of 1.55 J/m² for this one", "RuSb₂ ends, before relaxing and in one cell of its face, in Sb, Ru at 0.9 Å, Sb at 1.9 Å", "RuO₂ ends, before relaxing and in one cell of its face, in O, Ru₂O₂ at 1.2 Å, O at 2.5 Å"], "other_endings": [], "bonding": "shortest distance across 2.01 Å (O–Sb, the film's atom first); contacts within 1.17 times their covalent radii and 0.7 Å of both atoms' shortest: O–Sb 2.6 per nm² at 2.01 Å, O–Ru 2.6 per nm² at 2.22 Å, Ru–Sb 2.6 per nm² at 2.68 Å", "structure": {"cell_A": [[0.0, 5.96, 0.0], [-6.402, 0.0, 0.0], [0.0, 0.0, 50.4]], "symbols": "Sb Ru Sb Sb Ru Sb Sb Ru Sb Sb Ru Sb Sb Ru Sb Sb Ru Sb Sb Ru Sb Sb Ru Sb Sb Ru Sb Sb Ru Sb Sb Ru Sb Sb Ru Sb Sb Ru Sb Sb Ru Sb O Ru Ru O O O O Ru Ru O O O O Ru Ru O O O O Ru Ru O O O O Ru Ru O O O O Ru Ru O O O O Ru Ru O O O O Ru Ru O O O", "substrate_atoms": 42, "positions_from_the_learned_potential_A": [[-1.6, 4.1, 7.43], [-3.2, 5.88, 8.57], [-1.6, 1.88, 9.34], [-3.2, 4.86, 10.87], [-1.6, 2.97, 11.78], [-3.2, 1.08, 12.74], [-1.6, 4.06, 14.19], [-3.2, 0.0, 15.14], [-1.6, 1.9, 16.08], [-3.2, 4.87, 17.54], [-1.6, 2.98, 18.49], [-3.2, 1.08, 19.43], [-1.6, 4.06, 20.89], [-3.2, 0.0, 21.83], [-1.6, 1.9, 22.78], [-3.2, 4.87, 24.23], [-1.59, 2.99, 25.19], [-3.22, 1.1, 26.07], [-1.6, 4.23, 27.49], [-3.25, 0.06, 28.4], [-1.64, 1.97, 29.07], [-4.8, 4.1, 7.43], [-6.4, 5.88, 8.57], [-4.8, 1.88, 9.34], [-0.0, 4.86, 10.87], [-4.8, 2.97, 11.78], [0.0, 1.08, 12.74], [-4.8, 4.06, 14.19], [0.0, 0.0, 15.14], [-4.8, 1.9, 16.08], [0.0, 4.87, 17.54], [-4.8, 2.98, 18.49], [0.0, 1.08, 19.43], [-4.8, 4.06, 20.89], [0.0, 0.0, 21.83], [-4.8, 1.9, 22.78], [0.0, 4.87, 24.23], [-4.82, 3.0, 25.21], [-6.37, 1.07, 26.15], [-4.82, 4.1, 27.63], [-0.01, 0.05, 28.59], [-4.71, 1.94, 29.51], [-3.95, 2.43, 42.97], [-0.74, 2.43, 41.63], [-3.95, 3.92, 41.82], [-1.99, 3.92, 41.79], [-5.9, 3.92, 41.8], [-3.95, 2.43, 40.5], [-0.74, 2.43, 39.76], [-3.95, 2.43, 38.55], [-0.74, 3.92, 38.5], [-5.21, 3.92, 38.52], [-2.68, 3.93, 38.53], [-0.74, 2.43, 37.24], [-3.94, 2.43, 36.59], [-0.76, 2.44, 35.27], [-3.94, 3.9, 35.33], [-2.01, 3.92, 35.34], [-5.88, 3.91, 35.29], [-3.89, 2.44, 34.02], [-0.85, 2.46, 33.28], [-4.04, 2.43, 32.05], [-0.81, 4.03, 32.01], [-5.28, 3.94, 32.09], [-2.77, 3.95, 31.87], [-0.8, 2.42, 30.83], [-3.95, 5.41, 42.97], [-0.74, 5.41, 41.63], [-3.95, 0.94, 41.82], [-1.99, 0.94, 41.79], [-5.9, 0.94, 41.8], [-3.95, 5.41, 40.5], [-0.74, 5.41, 39.76], [-3.95, 5.41, 38.55], [-0.74, 0.94, 38.5], [-5.21, 0.94, 38.52], [-2.68, 0.95, 38.53], [-0.74, 5.41, 37.24], [-3.94, 5.41, 36.59], [-0.75, 5.4, 35.32], [-3.94, 0.96, 35.31], [-2.0, 0.95, 35.32], [-5.89, 0.95, 35.28], [-3.91, 5.4, 34.08], [-0.82, 5.39, 33.41], [-4.02, 5.39, 32.22], [-0.81, 0.85, 32.09], [-5.27, 0.9, 32.2], [-2.76, 0.89, 31.99], [-0.58, 5.49, 30.61]], "relaxed_positions_A": [[-1.6, 4.1, 7.43], [-3.2, 5.88, 8.57], [-1.6, 1.88, 9.34], [-3.2, 4.86, 10.87], [-1.6, 2.97, 11.78], [-3.2, 1.08, 12.74], [-1.6, 4.06, 14.19], [-3.2, 0.0, 15.14], [-1.6, 1.9, 16.08], [-3.2, 4.87, 17.54], [-1.6, 2.98, 18.49], [-3.2, 1.08, 19.43], [-1.6, 4.06, 20.89], [-3.2, 0.0, 21.83], [-1.6, 1.9, 22.78], [-3.2, 4.87, 24.23], [-1.59, 2.99, 25.2], [-3.22, 1.1, 26.08], [-1.58, 4.26, 27.49], [-3.27, 0.08, 28.42], [-1.62, 1.98, 29.07], [-4.8, 4.1, 7.43], [-6.4, 5.88, 8.57], [-4.8, 1.88, 9.34], [-0.0, 4.86, 10.87], [-4.8, 2.97, 11.78], [0.0, 1.08, 12.74], [-4.8, 4.06, 14.19], [0.0, 0.0, 15.14], [-4.8, 1.9, 16.08], [0.0, 4.87, 17.54], [-4.8, 2.98, 18.49], [0.0, 1.08, 19.43], [-4.8, 4.06, 20.89], [0.0, 0.0, 21.83], [-4.8, 1.9, 22.78], [0.0, 4.87, 24.23], [-4.81, 3.0, 25.19], [-6.36, 1.09, 26.14], [-4.81, 4.1, 27.61], [0.04, 0.09, 28.55], [-4.73, 1.96, 29.52], [-3.96, 2.39, 43.01], [-0.76, 2.39, 41.67], [-3.96, 3.88, 41.86], [-2.01, 3.88, 41.83], [-5.91, 3.88, 41.83], [-3.96, 2.39, 40.53], [-0.75, 2.39, 39.8], [-3.96, 2.39, 38.58], [-0.76, 3.88, 38.54], [-5.22, 3.88, 38.56], [-2.69, 3.88, 38.56], [-0.76, 2.39, 37.28], [-3.95, 2.39, 36.62], [-0.76, 2.39, 35.28], [-3.94, 3.86, 35.36], [-2.03, 3.86, 35.38], [-5.88, 3.87, 35.31], [-3.91, 2.4, 34.06], [-0.9, 2.41, 33.3], [-4.08, 2.4, 32.09], [-0.84, 4.05, 32.02], [-5.3, 3.92, 32.16], [-2.81, 3.93, 31.89], [-0.79, 2.39, 30.86], [-3.96, 5.37, 43.01], [-0.76, 5.37, 41.67], [-3.96, 0.9, 41.86], [-2.01, 0.9, 41.83], [-5.91, 0.9, 41.83], [-3.96, 5.37, 40.53], [-0.75, 5.37, 39.8], [-3.96, 5.37, 38.58], [-0.76, 0.9, 38.54], [-5.22, 0.9, 38.56], [-2.69, 0.9, 38.56], [-0.76, 5.37, 37.28], [-3.95, 5.37, 36.62], [-0.76, 5.36, 35.38], [-3.94, 0.92, 35.36], [-2.02, 0.91, 35.37], [-5.88, 0.91, 35.3], [-3.92, 5.36, 34.13], [-0.89, 5.36, 33.48], [-4.05, 5.37, 32.29], [-0.83, 0.76, 32.08], [-5.31, 0.86, 32.24], [-2.79, 0.86, 31.96], [-0.65, 5.43, 30.57]], "largest_force_eV_per_A": 0.033}, "notes_on_the_results": {"warnings": ["Alone, the slab of RuSb₂ has states deep in its gap, as a face that isn't fully reconstructed does. Its bare levels, the dipole and the work may therefore be far from a real surface's, and so may the line-up where the crystals hardly bond.", "The Fermi level has reached r²SCAN's own conduction band, whose carriers hold it back, so the barriers are less sure. The edges are read just behind the relaxed atoms.", "A negative barrier's size isn't reliable, since the edges were corrected after the charge had settled, and the k-mesh misses the band's extremum. It means that there is little or no barrier, and that the other is about the gap."]}, "run_times": ["structure search with the learned potential PET-MAD and D3 (90 atoms): 137 s on 16 vCPUs (AMD EPYC).", "r²SCAN+rVV10 potentials and edges of a bulk crystal in our DFT code (6 atoms): 5 s on 16 vCPUs (AMD EPYC).", "HSE06 band edges of a bulk crystal in our DFT code (6 atoms): 38 s on 16 vCPUs (Intel Xeon).", "r²SCAN+rVV10 relaxation of a slab in our DFT code, 3 runs (42 to 90 atoms): 68 to 1,870 s each on 16 vCPUs (AMD EPYC, Intel Xeon).", "r²SCAN+rVV10 single point of a slab in our DFT code, 3 runs (42 to 90 atoms): 47 to 263 s each on 16 vCPUs (AMD EPYC, Intel Xeon)."]}